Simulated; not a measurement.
{"material": "amorphous Si₈₃Al₁₇ oxide", "family": "silicate, aluminate and oxynitride glasses", "design": {"Al": 17, "Mg": 0, "Sr": 0, "La": 0, "Y": 0, "Sc": 0, "Ta": 0, "Ti": 0, "nitrogen": 0}, "nominal_atomic_percent": {"Si": 28.47, "Al": 5.83, "O": 65.69}, "method": "One small cell of this glass, which a learned potential quenched from the melt. r²SCAN in the DFT code relaxed the atoms without spin, in a cell whose volume the potential had set, and HSE06 was run on the result. A gap lies between a cell's highest filled and lowest empty levels at Γ, so tail and defect states count. The formation energy is from the elements' crystals and O₂ and N₂ molecules, with no correction. The quench is many orders of magnitude faster than any real melt's, and the glass has no hydrogen or pores, so a deposited film may be denser or lighter. This composition may crystallise or unmix when it is really melted.", "check_against_measurements": "None of these values has been checked against measurements.", "atoms_in_the_cell": {"Al": 4, "O": 52, "Si": 23}, "shows_crystalline_order": false, "formation_energy_ev_per_atom": -2.915, "r2scan_gap_ev": 5.171, "hse06_gap_ev": 6.269, "relaxation": {"converged": true, "steps": 6, "energy_change_ev": -0.068, "largest_force_left_ev_per_angstrom": 0.01}, "structure_from_the_learned_potential": {"cubic_cell_side_angstrom": 10.549, "positions_angstrom": {"Al": [[5.306, 10.406, 9.732], [7.376, 9.876, 8.084], [5.467, 2.989, 0.222], [4.883, 0.368, 6.451]], "O": [[1.871, 2.844, 5.427], [7.099, 9.931, 9.914], [5.166, 1.429, 10.263], [7.924, 9.84, 2.091], [7.876, 4.162, 3.041], [7.708, 6.177, 6.18], [5.159, 1.969, 5.964], [7.375, 3.264, 0.552], [6.667, 7.903, 0.882], [0.204, 10.224, 8.948], [9.324, 8.902, 0.201], [2.868, 6.986, 10.275], [9.436, 3.831, 9.535], [9.574, 6.337, 3.208], [4.315, 9.713, 5.378], [7.299, 5.332, 9.31], [9.164, 8.35, 5.35], [10.167, 1.907, 6.284], [7.701, 2.6, 5.565], [0.833, 4.698, 3.871], [8.132, 0.487, 7.086], [1.318, 6.474, 1.896], [6.616, 9.897, 4.384], [4.207, 9.263, 10.379], [7.894, 8.284, 7.75], [1.042, 3.294, 8.036], [7.076, 6.62, 3.007], [2.902, 4.64, 1.048], [6.458, 3.511, 7.654], [8.847, 0.583, 4.423], [5.109, 3.409, 1.846], [1.498, 9.007, 0.313], [0.163, 0.461, 1.082], [0.93, 9.225, 6.418], [1.893, 0.909, 7.274], [1.018, 7.317, 4.493], [9.487, 2.566, 1.858], [7.14, 1.598, 2.739], [5.849, 4.568, 5.342], [3.31, 4.13, 3.565], [10.201, 6.921, 6.925], [4.983, 4.248, 9.672], [2.51, 9.069, 8.456], [5.569, 7.401, 5.309], [1.387, 2.334, 2.773], [0.956, 2.694, 0.114], [4.773, 6.044, 2.04], [8.623, 5.528, 0.974], [5.062, 8.414, 2.987], [5.6, 10.296, 7.924], [1.005, 5.225, 9.973], [5.428, 5.939, 7.522]], "Si": [[0.613, 6.211, 3.343], [1.107, 2.272, 6.755], [5.962, 4.784, 8.54], [7.936, 2.844, 2.129], [8.282, 5.662, 2.574], [6.095, 6.043, 6.024], [1.356, 9.992, 7.785], [5.846, 7.25, 2.158], [0.517, 3.753, 9.507], [7.764, 9.105, 0.657], [4.069, 4.564, 2.175], [1.868, 3.45, 3.908], [8.233, 4.529, 10.322], [2.014, 5.87, 0.525], [5.366, 8.827, 4.529], [8.629, 7.418, 6.631], [7.639, 0.174, 3.414], [0.135, 9.795, 0.002], [2.818, 8.58, 10.003], [0.415, 2.013, 1.485], [0.18, 7.964, 5.736], [8.71, 1.357, 5.875], [6.266, 3.147, 6.079]]}}, "structure_relaxed_by_dft": {"cubic_cell_side_angstrom": 10.549, "positions_angstrom": {"Al": [[5.282, 10.415, 9.692], [7.377, 9.859, 8.074], [5.446, 2.995, 0.187], [4.985, 0.345, 6.365]], "O": [[1.884, 2.826, 5.441], [7.079, 9.925, 9.918], [5.158, 1.449, 10.185], [7.853, 9.806, 2.115], [7.843, 4.159, 3.042], [7.738, 6.172, 6.151], [5.207, 1.959, 5.904], [7.365, 3.27, 0.55], [6.653, 7.871, 0.86], [0.175, 10.213, 8.958], [9.301, 8.91, 0.223], [2.876, 6.997, 10.317], [9.458, 3.823, 9.547], [9.576, 6.291, 3.273], [4.285, 9.685, 5.366], [7.328, 5.311, 9.293], [9.162, 8.357, 5.336], [10.171, 1.881, 6.295], [7.729, 2.629, 5.569], [0.896, 4.718, 3.902], [8.107, 0.464, 7.046], [1.274, 6.476, 1.894], [6.575, 9.944, 4.433], [4.183, 9.284, 10.365], [7.891, 8.266, 7.739], [1.042, 3.294, 8.04], [7.11, 6.643, 3.007], [2.893, 4.648, 1.089], [6.418, 3.517, 7.642], [8.838, 0.582, 4.415], [5.085, 3.378, 1.819], [1.48, 9.017, 0.325], [0.137, 0.478, 1.084], [0.889, 9.261, 6.409], [1.879, 0.907, 7.315], [1.027, 7.339, 4.491], [9.489, 2.591, 1.861], [7.134, 1.587, 2.733], [5.857, 4.585, 5.339], [3.351, 4.086, 3.587], [10.213, 6.947, 6.914], [4.991, 4.294, 9.678], [2.468, 9.051, 8.465], [5.602, 7.408, 5.301], [1.377, 2.355, 2.78], [0.975, 2.702, 0.129], [4.8, 6.016, 2.072], [8.637, 5.517, 0.99], [5.092, 8.415, 2.973], [5.605, 10.281, 7.89], [1.025, 5.228, 9.973], [5.468, 5.968, 7.523]], "Si": [[0.625, 6.214, 3.362], [1.109, 2.262, 6.766], [5.968, 4.8, 8.538], [7.923, 2.844, 2.12], [8.298, 5.648, 2.59], [6.124, 6.054, 6.024], [1.327, 9.984, 7.791], [5.86, 7.229, 2.165], [0.534, 3.753, 9.519], [7.736, 9.09, 0.661], [4.078, 4.54, 2.191], [1.892, 3.446, 3.923], [8.248, 4.523, 10.326], [2.008, 5.873, 0.545], [5.348, 8.821, 4.52], [8.645, 7.418, 6.615], [7.616, 0.171, 3.43], [0.116, 9.805, 0.013], [2.796, 8.586, 10.012], [0.412, 2.026, 1.494], [0.176, 7.987, 5.719], [8.709, 1.363, 5.865], [6.278, 3.163, 6.065]]}}, "run_times": ["a learned potential's quench at 7 K/ps in LAMMPS, 4 melts to a run, 4 runs (400 to 402 atoms): 3,629 to 4,315 s each on 4 vCPUs (AMD EPYC).", "a learned potential's quench of 6 small cells in LAMMPS (79 atoms): 252 s on 4 vCPUs (AMD EPYC).", "r²SCAN relaxation, 6 runs (79 to 81 atoms): 21 to 43 s each on 16 vCPUs (AMD EPYC, Intel Xeon).", "r²SCAN single point, 6 runs (79 to 81 atoms): 6 to 11 s each on 16 vCPUs (AMD EPYC, Intel Xeon).", "HSE06 single point, 6 runs (79 to 81 atoms): 14 to 33 s each on 16 vCPUs (AMD EPYC, Intel Xeon)."]}